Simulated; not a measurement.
{"formula": "FrNpS2", "space_group": "P6_3/mmc", "property": "orbital make-up of the electronic states", "method": {"name": "r²SCAN+rVV10, with Löwdin's projections of the states", "program": "our DFT code", "known_error": "In our tests on 61 crystals, our DFT code and VASP agreed within 0.05 eV on a centre and 1 point on a share nine times in ten, but another choice of orbitals often changes a share by 10 to 60% of itself, and typically moves a centre by 0.1 eV, or by 0.3 for an early metal's d and 0.7 for a metal's p."}, "notes": ["Our DFT code projects the states on free atoms' orbitals, made orthogonal by Löwdin's method, and our own script averages over energy, so counts and shares are approximate.", "The remaining notes are on the crystal's structure and ground state.", "Nearly all the compounds of Fr from which the hull is built are copies of like elements' compounds, so a missing competing phase is likelier than usual.", "A partly filled 5f shell has several states in r²SCAN, and a calculation can end in one that is up to 0.1 eV per atom above the lowest, with another gap and another ranking of the magnetic orders.", "The ground state's moments on neptunium are the spins alone, without the orbital moments that spin–orbit coupling brings. The real moments on neptunium, and their order, may be quite different, or they may vanish.", "r²SCAN puts the filled 5f levels of neptunium too high and the empty ones too low, so the real gap may be much wider than r²SCAN's. Spin–orbit coupling, which is left out, splits the 5f bands of neptunium, and may change the band gap markedly.", "r²SCAN+rVV10 can choose the wrong magnetic order, or give one to a crystal that really has none."], "structure": {"cell": {"a": 4.2, "c": 16.307}, "sites": [["Fr", "2c", "1/3", "2/3", 0.25], ["Np", "2a", 0, 0, 0], ["S", "4f", "1/3", "2/3", 0.5906]], "relaxed_in": "r²SCAN+rVV10", "starting_structure": "a guess, made by putting other elements into another crystal's structure, with its cell estimated from like compounds, by learned potentials and a fit to DFT's volumes"}, "values": {"filled_shells": null, "shares_of_the_band_edges_percent": null}, "ground_state": {"method": "r²SCAN+rVV10", "program": "our DFT code", "energy_above_hull_meV_per_atom": 0, "magnetic_order": "antiferromagnetic"}, "notes_on_the_results": {"notes": ["A run for this analysis departs from the ground state's: the energy differs by over 25 meV per atom and the gap between the same k-points is 0.27 eV in place of 0.56. So one of the two isn't converged, or they are in different states. For that reason its figures, which follow, don't count as the crystal's values. Filled states per atom, of the shells that this analysis covers, with their centre, and in brackets their mean energies around the 10% and the 90% mark: Np 6d, 1.9 electrons at −5.22 eV (−13.33 to −2.81); Np 5f, 4.2 electrons at −0.90 eV (−2.44 to −0.39); S 3p, 4.8 electrons at −3.56 eV (−4.62 to −2.83). Energies are from the valence-band top, and states are counted down to −12 eV, or −17 for Np 6d and S 3p. A shell may have gaps between its marks, and a little weight in a distant band can pull either one far out. The d shell of Np is wide enough to take in part of its neighbours' states, so its count can be too high. In reality the 5f states of Np are much changed by spin–orbit coupling and by correlation, which are left out, so their figures are only a rough guide.", "A run for this analysis departs from the ground state's: the energy differs by over 25 meV per atom and the gap between the same k-points is 0.27 eV in place of 0.56. So one of the two isn't converged, or they are in different states. For that reason its figures, which follow, don't count as the crystal's values. States within 0.3 eV of the valence-band top: 79% Np 5f, 12% S 3p and 6% Np 6d. The highest filled state itself is 80% Np 5f and 19% S 3p. The d shell of Np is wide enough to take in part of its neighbours' states, so its share can be too high. States within 0.3 eV of the conduction-band bottom: 52% Np 6d, 10% Np 5f, 5% S 3p and 33% in other orbitals. The lowest empty state itself is 60% Np 6d, 4% S 3p and 36% in other orbitals. The analysis covers only Np 6d, Np 5f and S 3p, so any other shell, such as the s of Fr and Np, counts among the other orbitals, however large its part. In reality the 5f states of Np are much changed by spin–orbit coupling and by correlation, which are left out, so their figures are only a rough guide."]}, "run_times": {"this_property": ["Our DFT code, r²SCAN+rVV10 single point with density of states, 2 runs (16 atoms, 416-point k-mesh for the density of states, spin-polarised): 3.9 min (180 k-points) and 5.0 min (84 k-points) on 16 vCPUs (Intel Xeon)."]}}